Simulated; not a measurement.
{"formula": "Rb2NaCeAt6", "space_group": "Fm-3m", "property": "Bader charges", "method": {"name": "r²SCAN+rVV10, with Bader's analysis of the density", "program": "our DFT code", "known_error": "In our tests on over 100 crystals, our DFT code's and VASP's mean charges of an element differed by 0.01 e in the median, and by about 0.3 e at most, in perchlorates, where our DFT code's match a calculation with all the electrons."}, "notes": ["A Bader charge is not an oxidation state: in a salt it's usually smaller, and in an alloy it also counts how the atoms share the space.", "Our own script averages the atoms' charges, and gives any maximum of the density on a bond between two like atoms of a non-metal or metalloid to those atoms.", "The values leave out spin–orbit coupling.", "The remaining notes are on the crystal's structure and ground state.", "Nearly all the compounds of At from which the hull is built are copies of like elements' compounds, so a missing competing phase is likelier than usual.", "r²SCAN leaves the 4f electron of trivalent Ce at the Fermi level, which can make an insulator a metal. A partly filled 4f shell has several states in r²SCAN, and a calculation can end in one that is up to 0.1 eV per atom above the lowest. Spin–orbit coupling, left out unless a result names it, is strong in At. In our r²SCAN tests it raised four astatides' formation energies by 0.2 eV per At atom, lowered KAtF₄'s by as much, and narrowed the astatides' gaps by up to 0.9 eV.", "r²SCAN+rVV10 can choose the wrong magnetic order, or give one to a crystal that really has none."], "caution": "Some of these results are doubtful; see the notes after them.", "structure": {"cell": {"a": 12.589}, "sites": [["Rb", "8c", 0.25, 0.25, 0.25], ["Na", "4a", 0, 0, 0], ["Ce", "4b", 0.5, 0.5, 0.5], ["At", "24e", 0.2477, 0, 0]], "relaxed_in": "r²SCAN+rVV10", "starting_structure": "a guess, made by putting other elements into another crystal's structure, with its cell estimated from like compounds, by learned potentials and a fit to DFT's volumes"}, "values": {"mean_charges_e": null}, "ground_state": {"method": "r²SCAN+rVV10", "program": "our DFT code", "energy_above_hull_meV_per_atom": 87, "magnetic_order": "ferromagnetic", "kind_of_order_is_decided_in_this_method": false}, "notes_on_the_results": {"notes": ["A run for this analysis departs from the ground state's: a moment differs by 2.08 μB. So one of the two isn't converged, or they are in different states. For that reason its figures, which follow, don't count as the crystal's values.", "Bader charges, in e, as each element's mean: Rb +0.89, Na +0.84, Ce +1.73 and At −0.73.", "The atoms' regions have mean volumes, in Å³, of: Rb 37.7, Na 9.4, Ce 22.4 and At 63.9.", "The remaining notes are on the crystal's structure and ground state.", "The magnetic order is undecided, since the lowest states are too close to rank with confidence. The spins lie 8.9 Å or more apart and hardly couple, so they would be paramagnetic at all but the lowest temperatures.", "Beside the open 4f shell of trivalent Ce, the gap in r²SCAN+rVV10 usually opens at the 4f levels, and one of this size was typically a third of HSE06's in our tests."]}, "run_times": {"this_property": ["Our DFT code, r²SCAN+rVV10 single point with Bader charges (10 atoms, 108 k-points, spin-polarised): 1.9 min on 4 vCPUs (AMD EPYC)."]}}